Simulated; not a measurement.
{"material": "Pnma ZrGe(110) on F-43m ZnSe(110)", "family": "metals on semiconductors and insulators", "design": {"substrate": "ZnSe", "film": "ZrGe", "fit": 1}, "method": "One abrupt interface between two stoichiometric slabs in vacuum, at 0 K, with the film strained to the substrate. Indices are on the axes of each space group's standard setting. Each crystal was relaxed beforehand in r²SCAN+rVV10 in VASP. The learned potential PET-MAD ranked its faces and endings, and with D3 chose the arrangement, and but for magnetic metals and some other magnets set the film's thinning and inner displacements and each slab's far face, which DFT holds as they are. r²SCAN+rVV10 in our DFT code (PAW, 480 eV, dipole correction) relaxed up to 6 Å on each side of the interface, and the same atoms of each slab alone, for up to three pairs of endings. The values are those of the pair with the highest work of separation less the cost of its two cuts, which is the potential's less what the bare slabs gain in DFT. Band edges are those of the unstrained bulk crystals in HSE06, plus any spin–orbit shift from r²SCAN in VASP, lined up by the atoms' potentials in each slab's middle, and followed to the interface along any field there.", "check_against_measurements": {"summary": "The barriers were compared with published measurements on 249 pairs, whatever face was measured and with a pair's two barriers related by its measured gap, and were 0.45 eV off for electrons and 0.53 for holes (root mean square), with the largest misses on wide gaps. Their differences between two substrates under one metal beat predicting none, though for electrons only narrowly without the gaps of over 5 eV, but those between two metals on one substrate didn't: they were 0.44 eV off against 0.38, though 70% of those measured at 0.2 eV or more had the right sign. The works were compared with those of 62 pairs, mostly from liquid drops on ceramics or glass and then raised by 28% (the median by which the solid metals' calculated surface energies exceed their liquids' measured surface tensions), and were 0.76 J/m² too high on average, most of all on nitrides, SiC and diamond, and their differences were worse than predicting none (1.04 against 0.54 J/m²). The dipole is unchecked. Where two metals' barriers were calculated to differ by 0.65 eV or more, the measured difference was typically a third of that, so a ranking of metals is the calculation's, and may not hold in real contacts. The 25 electron barriers that were calculated at 0.6 eV or less, with 1.5 eV or more for holes, were 0.5 eV too low on average. About a fifth of the library was added after this comparison: most of its magnets, ordered alloys and semimetals, every crystal of over 24 atoms, and those with Pr, Nd or a noble gas. Eleven electron barriers with those metals, seven of them Cr's, were then 0.77 eV off, or 0.43 without Cr on BN, which was 2.2 eV too low. Three more were stopped unfinished.", "properties": {"electron barrier": {"bar": "missed, with an error in a change of substrate of 0.63 eV, against a bar of 0.40 and 1.31 for predicting no change", "least_change_taken_as_resolved": "0.65 eV"}, "hole barrier": {"bar": "missed, with an error in a change of substrate of 0.80 eV, against a bar of 0.40 and 1.71 for predicting no change", "least_change_taken_as_resolved": "0.8 eV"}}, "failed": {"a barrier's change between two metals on one substrate": "an error of 0.44 eV, against a bar of 0.40 and 0.38 for predicting no change", "work of separation": "an error in a change of 1.04 J/m², against a bar of 0.45 and 0.54 for predicting no change"}}, "known_limit": "Against measurements of liquid metals on crystals with a gap, this method's works of separation did worse than predicting no change. They are those of ideal, clean faces, and can be many times the measured ones, above all on diamond, SiC and nitrides. Our DFT code often warns that a k-mesh, which is shifted off Γ, lacks the crystal's symmetry. For 107 bulk crystals with that warning, the HSE06 gaps were within 0.1 eV of VASP's. Its effect on the slabs is untested.", "warnings": ["Nothing tests how far the two crystals would react in time, or whether this interface could be grown. Other faces, endings or oxygen contents can give very different values."], "substrate": {"formula": "ZnSe", "space_group": "F-43m", "lattice_lengths_A": [5.645, 5.645, 5.645], "face": "(110)", "cells_in_the_ending": 1, "outer_planes_before_relaxing": "ZnSe, ZnSe at 2.0 Å", "on_the_relaxed_bare_face": "each element's outermost atom lies at a depth of 0.0 Å for Se and 0.6 Å for Zn", "hse06_gap_eV": 2.34, "r2scan_rvv10_gap_without_spin_orbit_coupling_eV": 1.87, "spin_orbit_coupling_included": true, "bare_ionisation_energy_eV": 6.18, "bare_electron_affinity_eV": 3.83}, "film": {"formula": "ZrGe", "space_group": "Pnma", "lattice_lengths_A": [7.081, 3.903, 5.399], "face": "(110)", "cells_in_the_ending": 1, "outer_planes_before_relaxing": "Ge, Zr at 0.4 Å, Zr at 0.9 Å, Ge at 1.4 Å", "on_the_relaxed_bare_face": "each element's outermost atom lies at a depth of 0.0 Å for Ge and 0.6 Å for Zr", "note": "The lattice lengths are the unstrained crystal's, and the bare levels the strained film's.", "bare_work_function_eV": 4.04}, "fit": "1 cell of ZrGe(110) on 2 of ZnSe(110), with [001] along [001], in 45.1 Å² and 68 atoms; the film is strained by +4.5% and −1.3% in the plane and −0.7% along its normal", "values": {"electron_barrier_eV": 1.09, "hole_barrier_eV": 1.25, "work_of_separation_J_per_m2": 1.06, "shortest_distance_across_A": 2.46, "interface_dipole_eV": -0.89}, "standard_errors": {"work_of_separation_J_per_m2": 0.03, "electron_barrier_eV": 0.17, "hole_barrier_eV": 0.17, "interface_dipole_eV": 0.04}, "definitions": {"electron_barrier_eV": "The substrate's conduction edge less the Fermi level.", "hole_barrier_eV": "The Fermi level less the substrate's valence edge.", "work_of_separation_J_per_m2": "The energy to part the interface into two relaxed slabs, with the film still strained.", "shortest_distance_across_A": "The shortest distance between an atom of the substrate and one of the film.", "interface_dipole_eV": "How far joining raises the film's levels against the substrate's, from where a common vacuum level puts them.", "standard_errors": "Rough allowances for tied endings, a field in a slab, charge in r²SCAN's bands or a semimetal's gap on the k-mesh. They aren't statistical, and leave out the method's own error."}, "search": ["the learned potential PET-MAD, with D3's dispersion, relaxed 32 placings of 2 pairs of endings, and has a work of separation of 1.23 J/m² for this one", "ZnSe ends, before relaxing and in one cell of its face, in ZnSe, ZnSe at 2.0 Å", "ZrGe ends, before relaxing and in one cell of its face, in Ge, Zr at 0.4 Å, Zr at 0.9 Å, Ge at 1.4 Å"], "other_endings": ["in the same DFT with ZrGe ending in Zr, Ge at 0.4 Å, Ge at 0.8 Å, Zr at 1.2 Å, which ranks 0.02 J/m² behind: electron barrier 0.74 eV, hole barrier 1.60 eV, dipole −0.80 eV and work of separation 0.99 J/m², with a bare work function of 3.77 eV for ZrGe and Ge–Zn nearest across (its joined cell's furthest atom, of Zn, moved 0.76 Å)", "another pair of endings ties with the first, in this ranking or in the potential's alone, so its values could have come first"], "bonding": "shortest distance across 2.46 Å (Ge–Zn, the film's atom first); contacts within 1.17 times their covalent radii and 0.7 Å of both atoms' shortest: Ge–Zn 2.2 per nm² at 2.46 Å, Zr–Se 6.7 per nm² at 2.66–3.21 Å, Zr–Zn 4.4 per nm² at 2.88–3.10 Å", "structure": {"cell_A": [[0.0, 5.645, 0.0], [-7.983, 0.0, 0.0], [0.0, 0.0, 44.8]], "symbols": "Zn Se Zn Se Zn Se Zn Se Zn Se Zn Se Zn Se Zn Se Zn Se Zn Se Zn Se Zn Se Zn Se Zn Se Zn Se Zn Se Zn Se Zn Se Zn Se Zn Se Ge Zr Zr Ge Ge Zr Zr Ge Ge Zr Zr Ge Ge Zr Zr Ge Ge Zr Zr Ge Ge Zr Zr Ge Ge Zr Zr Ge", "substrate_atoms": 40, "positions_from_the_learned_potential_A": [[-2.0, 3.24, 7.42], [-0.0, 4.36, 6.78], [-3.99, 5.63, 8.85], [-2.0, 1.41, 8.95], [-1.99, 2.83, 10.95], [-3.99, 4.25, 10.91], [-3.99, 0.0, 12.92], [-2.0, 1.41, 12.92], [-2.0, 2.82, 14.92], [-3.99, 4.23, 14.92], [-3.99, 0.0, 16.91], [-2.0, 1.41, 16.91], [-2.0, 2.82, 18.91], [-3.99, 4.23, 18.91], [-3.99, 0.07, 20.83], [-1.96, 1.41, 20.9], [-1.94, 2.87, 22.86], [-4.02, 4.15, 22.69], [-3.97, 5.59, 24.53], [-1.96, 1.33, 24.76], [-5.99, 3.24, 7.42], [-3.99, 4.36, 6.78], [-7.98, 5.63, 8.85], [-5.99, 1.41, 8.95], [-5.99, 2.83, 10.95], [-7.98, 4.25, 10.91], [0.0, 0.0, 12.92], [-5.99, 1.41, 12.92], [-5.99, 2.82, 14.92], [0.0, 4.23, 14.92], [0.0, 0.0, 16.91], [-5.99, 1.41, 16.91], [-5.99, 2.82, 18.91], [0.0, 4.23, 18.91], [-0.0, 5.59, 20.97], [-6.02, 1.41, 20.92], [-6.07, 2.84, 22.89], [-7.98, 4.3, 23.08], [-7.9, 5.35, 25.55], [-5.95, 1.49, 24.95], [-3.15, 5.46, 38.02], [-3.72, 2.64, 37.38], [-0.87, 1.26, 36.85], [-1.4, 4.01, 36.93], [-6.13, 1.27, 36.46], [-6.92, 4.15, 35.77], [-3.89, 5.51, 35.32], [-4.68, 2.85, 34.88], [-1.27, 5.6, 34.55], [-2.04, 2.7, 34.17], [-6.95, 1.25, 33.66], [-7.75, 3.92, 33.2], [-4.33, 1.12, 32.89], [-5.14, 4.09, 32.46], [-2.06, 5.53, 31.95], [-2.85, 2.85, 31.56], [-7.42, 0.06, 31.19], [-0.25, 2.73, 30.76], [-5.14, 1.29, 30.26], [-5.94, 3.96, 29.84], [-2.5, 1.16, 29.52], [-3.28, 4.12, 29.16], [-0.29, 5.46, 28.59], [-1.08, 2.72, 28.0], [-5.7, 5.59, 27.8], [-6.4, 2.79, 27.36], [-3.45, 1.37, 26.96], [-4.04, 4.19, 26.55]], "relaxed_positions_A": [[-2.0, 3.24, 7.42], [-0.0, 4.36, 6.78], [-3.99, 5.63, 8.85], [-2.0, 1.41, 8.95], [-1.99, 2.83, 10.95], [-3.99, 4.25, 10.91], [-3.99, 0.0, 12.92], [-2.0, 1.41, 12.92], [-2.0, 2.82, 14.92], [-3.99, 4.23, 14.92], [-3.99, 0.0, 16.91], [-2.0, 1.41, 16.91], [-2.0, 2.82, 18.91], [-3.99, 4.23, 18.91], [-3.97, 0.06, 20.84], [-1.94, 1.4, 20.89], [-1.9, 2.84, 22.87], [-3.98, 4.13, 22.69], [-3.95, 5.56, 24.55], [-1.9, 1.3, 24.79], [-5.99, 3.24, 7.42], [-3.99, 4.36, 6.78], [-7.98, 5.63, 8.85], [-5.99, 1.41, 8.95], [-5.99, 2.83, 10.95], [-7.98, 4.25, 10.91], [0.0, 0.0, 12.92], [-5.99, 1.41, 12.92], [-5.99, 2.82, 14.92], [0.0, 4.23, 14.92], [0.0, 0.0, 16.91], [-5.99, 1.41, 16.91], [-5.99, 2.82, 18.91], [0.0, 4.23, 18.91], [0.02, 5.58, 20.98], [-6.01, 1.4, 20.91], [-6.05, 2.83, 22.89], [-7.96, 4.3, 23.1], [-7.84, 5.38, 25.53], [-5.93, 1.48, 24.93], [-3.23, 5.47, 38.05], [-3.8, 2.65, 37.41], [-0.95, 1.28, 36.88], [-1.47, 4.03, 36.97], [-6.21, 1.28, 36.49], [-7.0, 4.17, 35.8], [-3.97, 5.52, 35.35], [-4.76, 2.86, 34.92], [-1.35, 5.61, 34.58], [-2.12, 2.72, 34.21], [-7.03, 1.26, 33.7], [-7.83, 3.93, 33.24], [-4.4, 1.14, 32.92], [-5.21, 4.1, 32.5], [-2.13, 5.54, 31.98], [-2.9, 2.84, 31.58], [-7.48, 0.03, 31.21], [-0.28, 2.73, 30.78], [-5.2, 1.33, 30.29], [-5.98, 4.01, 29.85], [-2.54, 1.2, 29.52], [-3.29, 4.16, 29.18], [-0.32, 5.51, 28.6], [-1.08, 2.78, 28.01], [-5.7, 5.62, 27.82], [-6.41, 2.77, 27.38], [-3.44, 1.4, 26.95], [-4.07, 4.2, 26.59]], "largest_force_eV_per_A": 0.022}, "run_times": ["structure search with the learned potential PET-MAD and D3 (68 atoms): 164 s on 16 vCPUs (AMD EPYC).", "r²SCAN+rVV10 potentials and edges of a bulk crystal in our DFT code (2 atoms): 5 s on 16 vCPUs (Intel Xeon).", "HSE06 band edges of a bulk crystal in our DFT code (2 atoms): 6 s on 16 vCPUs (AMD EPYC).", "r²SCAN+rVV10 relaxation of a slab in our DFT code, 5 runs (28 to 68 atoms): 18 to 156 s each on 16 vCPUs (AMD EPYC).", "r²SCAN+rVV10 single point of a slab in our DFT code, 5 runs (28 to 68 atoms): 20 to 285 s each on 16 vCPUs (AMD EPYC, Intel Xeon)."]}